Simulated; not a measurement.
{"formula": "Sr2Ga7Si", "space_group": "P-4m2", "property": "orbital make-up of the electronic states", "method": {"name": "r²SCAN, with Löwdin's projections of the states", "program": "our DFT code", "known_error": "In our tests on 61 crystals, our DFT code and VASP agreed within 0.05 eV on a centre and 1 point on a share nine times in ten, but another choice of orbitals often changes a share by 10 to 60% of itself, and typically moves a centre by 0.1 eV, or by 0.3 for an early metal's d and 0.7 for a metal's p."}, "notes": ["Our DFT code projects the states on free atoms' orbitals, made orthogonal by Löwdin's method, and our own script averages over energy, so counts and shares are approximate.", "A shell's centre is the mean energy of the middle 80% of its filled states, over all its element's atoms, and its marks are the means around their 10% and 90% points. Its count includes its share of the bonds, so a formally empty shell has one too.", "Energies are from the Fermi level, and states are counted down to −17 eV. A shell may have gaps between its marks, so its centre is a mean and needn't be a level. Weight in a distant band can pull a mark far out, and the centre too.", "Densities of states are of both spins, and are converged to about 5%, except beside narrow peaks and in dips. Those at the Fermi level are averaged over about 0.1 eV, so beside a steep edge they take in its tail.", "The rest of the states lies in shells that aren't named, such as most elements' outer s, or in no orbital, as between the atoms. Most metals' empty p shells aren't projected on, so their neighbours' counts and shares take in part of that weight.", "The empty d shell of Sr is projected on for the shares, and not for the counts.", "The d shell of Sr is wide enough to take in part of the neighbours' states, so its weight at the Fermi level can be too high."], "structure": {"cell": {"a": 4.468, "c": 10.446}, "sites": [["Sr", "2g", 0, 0.5, 0.2522], ["Ga", "1a", 0, 0, 0], ["Ga", "1b", 0.5, 0.5, 0], ["Ga", "1c", 0.5, 0.5, 0.5], ["Ga", "2g", 0, 0.5, 0.6265], ["Ga", "2g", 0, 0.5, 0.8675], ["Si", "1d", 0, 0, 0.5]], "relaxed_in": "r²SCAN", "starting_structure": "a guess, made by putting other elements into a known structure and scaling its cell"}, "values": {"filled_shells": {"Ga 4s": {"electrons_per_atom": 1.1, "centre_eV": -6.78, "lower_mark_eV": -10.2, "upper_mark_eV": -2.4}, "Ga 4p": {"electrons_per_atom": 2.3, "centre_eV": -3.61, "lower_mark_eV": -8.5, "upper_mark_eV": -0.9}, "Si 3p": {"electrons_per_atom": 2.7, "centre_eV": -3.64, "lower_mark_eV": -8.1, "upper_mark_eV": -1.0}}, "states_at_the_fermi_level_per_eV_per_atom": 0.2, "mean_states_per_eV_per_atom_in_ranges_from_the_fermi_level": {"−1.5 to 0 eV": 0.3, "−0.3 to 0 eV": 0.23, "0 to 0.3 eV": 0.22, "0 to 1.5 eV": 0.37}, "shares_at_the_fermi_level_percent": {"Ga 4p": 55, "Ga 4s": 14, "Sr 4d": 12, "Si 3p": 10, "the rest": 8}, "states_at_the_fermi_level_per_eV_per_atom_of_its_element": {"Sr 4d": 0.12, "Ga 4s": 0.04, "Ga 4p": 0.16, "Si 3p": 0.2}}, "ground_state": {"method": "r²SCAN", "program": "our DFT code", "energy_above_hull_meV_per_atom": 44, "magnetic_order": "none"}, "notes_on_the_results": {"notes": ["Within 1.5 eV of the Fermi level the density of states, per eV and atom and averaged over about 0.1 eV, is highest (0.58) at +1.20 eV. Within 1.5 eV of the Fermi level it is lowest (0.20) at the Fermi level."]}, "run_times": {"this_property": ["Our DFT code, r²SCAN single point with density of states, 2 runs (10 atoms, 256 k-points, 1,575-point k-mesh for the density of states): 28 s each on 16 vCPUs (AMD EPYC).", "Of these, the runs added for the analysis of the shells (methods run: r²SCAN) used 7.5 vCPU-minutes.", "Of these, the runs added for the analysis of the Fermi level (methods run: r²SCAN) used 7.5 vCPU-minutes.", "A calculation may also rest on runs that weren't added for it."]}}